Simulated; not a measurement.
{"material": "amorphous Si₄₉Sr₃₀La₁₁Mg₁₀ oxide", "family": "silicate, aluminate and oxynitride glasses", "design": {"Al": 0, "Mg": 10, "Sr": 30, "La": 11, "Y": 0, "Sc": 0, "Ta": 0, "Ti": 0, "nitrogen": 0}, "nominal_atomic_percent": {"Si": 19.25, "Sr": 11.79, "La": 4.32, "Mg": 3.93, "O": 60.71}, "method": "One small cell of this glass, which a learned potential quenched from the melt. r²SCAN in the DFT code relaxed the atoms without spin, in a cell whose volume the potential had set, and HSE06 was run on the result. A gap lies between a cell's highest filled and lowest empty levels at Γ, so tail and defect states count. The formation energy is from the elements' crystals and O₂ and N₂ molecules, with no correction. The quench is many orders of magnitude faster than any real melt's, and the glass has no hydrogen or pores, so a deposited film may be denser or lighter. This composition may crystallise or unmix when it is really melted.", "check_against_measurements": "None of these values has been checked against measurements.", "atoms_in_the_cell": {"La": 4, "Mg": 3, "O": 48, "Si": 15, "Sr": 9}, "shows_crystalline_order": false, "formation_energy_ev_per_atom": -3.187, "r2scan_gap_ev": 4.53, "hse06_gap_ev": 5.646, "relaxation": {"converged": true, "steps": 8, "energy_change_ev": -0.123, "largest_force_left_ev_per_angstrom": 0.041}, "structure_from_the_learned_potential": {"cubic_cell_side_angstrom": 10.524, "positions_angstrom": {"La": [[8.091, 8.44, 4.674], [6.62, 5.748, 10.182], [1.622, 3.693, 6.42], [6.194, 2.006, 5.316]], "Mg": [[5.009, 10.453, 0.02], [0.805, 6.626, 3.973], [6.644, 2.352, 9.267]], "O": [[1.519, 9.965, 4.884], [2.845, 8.368, 1.225], [3.308, 9.007, 6.551], [10.337, 8.339, 3.576], [8.987, 6.175, 8.951], [1.322, 10.235, 2.315], [2.476, 6.706, 9.652], [4.534, 6.379, 0.686], [7.924, 8.502, 9.061], [0.661, 5.572, 5.607], [5.749, 3.36, 0.372], [10.258, 4.083, 7.876], [3.999, 9.944, 4.038], [5.673, 9.828, 1.81], [5.66, 6.129, 7.972], [0.818, 5.805, 2.189], [8.541, 2.522, 4.72], [9.773, 0.33, 3.859], [7.02, 0.43, 10.113], [6.675, 10.436, 4.089], [0.03, 4.748, 10.451], [8.257, 7.281, 6.682], [6.097, 4.391, 5.924], [4.053, 3.967, 2.334], [7.508, 1.994, 7.438], [1.228, 3.207, 1.607], [2.589, 7.602, 4.398], [5.844, 8.035, 3.895], [4.935, 3.602, 8.214], [3.566, 5.171, 6.551], [6.58, 4.871, 2.35], [8.387, 6.121, 3.894], [9.202, 4.174, 2.193], [4.525, 8.623, 9.705], [9.038, 9.651, 0.704], [0.778, 2.344, 4.681], [8.099, 3.87, 9.547], [6.006, 2.331, 2.933], [2.507, 2.474, 8.464], [3.95, 2.008, 6.31], [9.861, 1.013, 6.422], [1.299, 9.732, 10.206], [8.265, 6.445, 1.196], [7.63, 10.052, 6.583], [4.878, 1.082, 8.748], [9.174, 0.259, 8.704], [3.312, 0.569, 0.909], [10.445, 8.199, 8.041]], "Si": [[4.027, 2.18, 7.935], [5.586, 3.556, 1.981], [0.49, 9.786, 3.616], [5.076, 4.879, 7.09], [8.159, 5.449, 2.46], [3.602, 7.535, 10.494], [8.292, 9.955, 9.86], [8.459, 0.71, 7.28], [2.933, 9.073, 4.985], [2.239, 9.913, 0.945], [5.491, 9.547, 3.364], [0.203, 4.425, 1.577], [9.503, 4.584, 9.193], [8.971, 7.595, 8.081], [9.872, 1.661, 4.887]], "Sr": [[5.603, 8.698, 7.576], [2.93, 4.187, 10.516], [2.694, 1.91, 2.959], [1.99, 6.997, 7.254], [1.166, 10.514, 8.036], [8.622, 4.831, 5.972], [7.782, 0.864, 2.06], [0.037, 7.615, 0.45], [4.328, 6.274, 3.186]]}}, "structure_relaxed_by_dft": {"cubic_cell_side_angstrom": 10.524, "positions_angstrom": {"La": [[8.099, 8.44, 4.653], [6.614, 5.748, 10.19], [1.607, 3.679, 6.425], [6.218, 1.97, 5.354]], "Mg": [[4.995, 10.441, 10.523], [0.814, 6.603, 3.988], [6.623, 2.366, 9.264]], "O": [[1.557, 9.95, 4.885], [2.877, 8.328, 1.241], [3.376, 8.998, 6.526], [10.354, 8.307, 3.603], [9.027, 6.238, 8.915], [1.305, 10.189, 2.304], [2.413, 6.728, 9.631], [4.49, 6.331, 0.601], [7.94, 8.558, 9.046], [0.671, 5.557, 5.61], [5.805, 3.307, 0.419], [10.27, 4.098, 7.902], [4.03, 9.915, 4.008], [5.674, 9.859, 1.783], [5.656, 6.115, 8.005], [0.798, 5.797, 2.211], [8.564, 2.492, 4.695], [9.785, 0.278, 3.91], [7.022, 0.448, 10.108], [6.697, 10.401, 4.078], [10.518, 4.812, 10.473], [8.144, 7.298, 6.683], [6.067, 4.345, 5.975], [4.033, 3.972, 2.296], [7.551, 2.037, 7.468], [1.196, 3.214, 1.575], [2.594, 7.59, 4.405], [5.867, 8.016, 3.814], [4.982, 3.567, 8.28], [3.529, 5.11, 6.694], [6.554, 4.886, 2.358], [8.396, 6.105, 3.917], [9.18, 4.18, 2.19], [4.481, 8.617, 9.682], [9.026, 9.675, 0.719], [0.806, 2.336, 4.628], [8.093, 3.935, 9.545], [5.96, 2.336, 2.983], [2.521, 2.476, 8.464], [3.999, 2.024, 6.333], [9.924, 1.098, 6.462], [1.289, 9.626, 10.214], [8.25, 6.473, 1.232], [7.685, 10.118, 6.572], [4.852, 1.042, 8.757], [9.209, 0.297, 8.739], [3.285, 0.52, 0.882], [10.414, 8.268, 7.873]], "Si": [[4.038, 2.171, 7.956], [5.574, 3.551, 2.006], [0.513, 9.753, 3.637], [5.071, 4.853, 7.153], [8.137, 5.449, 2.476], [3.567, 7.515, 10.456], [8.302, 9.994, 9.875], [8.515, 0.76, 7.308], [2.972, 9.064, 4.968], [2.229, 9.848, 0.947], [5.518, 9.539, 3.326], [0.176, 4.433, 1.582], [9.504, 4.635, 9.194], [8.952, 7.654, 8.034], [9.905, 1.647, 4.881]], "Sr": [[5.643, 8.707, 7.582], [2.903, 4.217, 10.465], [2.687, 1.888, 2.886], [1.984, 7.012, 7.222], [1.188, 0.008, 8.101], [8.59, 4.826, 5.994], [7.771, 0.909, 2.059], [10.503, 7.581, 0.496], [4.28, 6.335, 3.068]]}}, "run_times": ["a learned potential's quench at 7 K/ps in LAMMPS, 4 melts to a run, 4 runs (397 to 402 atoms): 4,212 to 4,335 s each on 4 vCPUs (AMD EPYC).", "a learned potential's quench of 6 small cells in LAMMPS (79 atoms): 207 s on 4 vCPUs (AMD EPYC).", "r²SCAN relaxation, 6 runs (79 to 81 atoms): 19 to 100 s each on 16 vCPUs (AMD EPYC, Intel Xeon).", "r²SCAN single point, 6 runs (79 to 81 atoms): 12 to 26 s each on 16 vCPUs (Intel Xeon).", "HSE06 single point, 6 runs (79 to 81 atoms): 27 to 65 s each on 16 vCPUs (Intel Xeon)."]}